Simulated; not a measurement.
{"formula": "Sr7Ru4O19", "space_group": "C2/m", "property": "magnetic ground state among collinear orders", "method": {"name": "r²SCAN", "program": "dft", "known_error": "On oxides and halides that come out as metals without a U in our tests, it told rightly whether a magnet has a net moment or is an antiferromagnet in 25 of 44, and gave moments to 32 of 38 that have no magnetic order."}, "notes": ["The moments are spins alone, and a site's is that within a sphere whose radius is about 0.4 of its atom's shortest bond. That holds only a third to three quarters of a 4d or 5d ion's spin.", "A label such as Ru1 counts that element's sites, in the structure's order.", "Without a U, r²SCAN can turn an insulating oxide or halide with moments into a metal.", "r²SCAN can give a metal moments that are too large, or that the real one lacks, and can choose the wrong order."], "caution": "Some of these results are doubtful; see the notes after them.", "structure": {"cell": {"a": 13.577, "b": 5.549, "c": 10.346, "beta": 98.58}, "sites": [["Sr", "2a", 0, 0, 0], ["Sr", "4i", 0.0793, 0, 0.6687], ["Sr", "4i", 0.2988, 0, 0.9086], ["Sr", "4i", 0.3615, 0, 0.5495], ["Ru", "4i", 0.1729, 0, 0.2847], ["Ru", "4i", 0.4634, 0, 0.1783], ["O", "2b", 0, 0.5, 0], ["O", "4i", 0.1042, 0, 0.433], ["O", "4i", 0.1989, 0, 0.119], ["O", "4i", 0.4513, 0, 0.355], ["O", "8j", 0.0704, 0.2551, 0.216], ["O", "8j", 0.1276, 0.2558, 0.8748], ["O", "8j", 0.2405, 0.2605, 0.6517]], "relaxed_in": "r²SCAN", "starting_structure": "a guess, made by putting other elements into another crystal's structure, and relaxing or resizing it with learned potentials"}, "values": {"magnetic_order": "antiferromagnetic", "kind_of_order_is_decided_in_this_method": true, "net_moment_μB_per_formula_unit": 0.0, "site_moments_μB": {"Ru1": [0.77, -0.77], "Ru2": [1.12, -1.12], "O2": [0.04, -0.04], "O4": [0.15, -0.15], "O6": [0.11, -0.11], "O7": [0.13, -0.13]}, "list_of_orders": [{"order": "spins opposed in none of the Ru2–Ru2 pairs at 3.96 Å, all of the Ru1–Ru2 pairs at 4.04 Å, none of the Ru1–Ru1 pairs at 5.36 Å and all of the Ru2–Ru2 pairs at 6.57 Å", "energy_meV_per_magnetic_atom": -15.1}, {"order": "the ground state's order (spins opposed in all of the Ru2–Ru2 pairs at 3.96 Å, all of the Ru1–Ru2 pairs at 4.04 Å, none of the Ru1–Ru1 pairs at 5.36 Å and all of the Ru2–Ru2 pairs at 6.57 Å)", "energy_meV_per_magnetic_atom": -14.1}, {"order": "spins opposed in none of the Ru2–Ru2 pairs at 3.96 Å, half of the Ru1–Ru2 pairs at 4.04 Å, half of the Ru1–Ru1 pairs at 5.36 Å and none of the Ru2–Ru2 pairs at 6.57 Å", "energy_meV_per_magnetic_atom": -11.9}, {"order": "parallel spins", "energy_meV_per_magnetic_atom": 0}]}, "ground_state": {"method": "r²SCAN", "program": "dft", "energy_above_hull_meV_per_atom": 0}, "notes_on_the_results": {"notes": ["By their coarse meshes of k-points, the list's energies can be several meV off.", "Spins are opposed in all of the Ru2–Ru2 pairs at 3.96 Å and in all of the Ru1–Ru2 pairs at 4.01 Å. The pairs that O bridges at over 140° are Ru–O–Ru at 3.96 Å (180°) and 4.01 Å (170°), all opposed.", "This is the lowest state found from 27 collinear starts. The list's distances and energies, per Ru, are from rougher runs with fewer k-points, on the structure relaxed from parallel spins. With the two compared states relaxed and with the full k-points, this state lies 19.2 meV per Ru below parallel spins. The order that is lowest in the list has no final run to set against this one, so the pattern of the opposed spins is in doubt. The list leaves out further states, from −11.2 up.", "The ground state leaves out spin–orbit coupling, which is strong on Ru, and can change or remove the moments, and with them the order and any gap."]}}